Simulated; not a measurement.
{"material": "P-31m Ta₂N(11-2-1) on I-42d AgAlTe₂(110)", "family": "metals on semiconductors and insulators", "design": {"substrate": "AgAlTe2", "film": "Ta2N", "fit": 1}, "method": "One abrupt interface between two stoichiometric slabs in vacuum, at 0 K, with the film strained to the substrate. Each crystal was relaxed beforehand in r²SCAN+rVV10 in VASP. The learned potential PET-MAD ranked its faces and endings, and with D3 chose the arrangement, and but for a ferromagnet set the film's thinning and inner displacements and each slab's far face, which DFT holds as they are. r²SCAN+rVV10 in our DFT code (PAW, 480 eV, dipole correction) relaxed up to 6 Å on each side of the interface, and the same atoms of each slab alone, for up to three pairs of endings. The values are those of the pair with the highest work of separation less what its two cuts cost in the potential. Band edges are those of the unstrained bulk crystals in HSE06, plus any spin–orbit shift from r²SCAN in VASP, lined up by the atoms' potentials in each slab's middle, and followed to the interface along any field there.", "check_against_measurements": {"summary": "The barriers were compared with published measurements on 249 pairs, whatever face was measured and with a pair's two barriers related by its measured gap, and were 0.45 eV off for electrons and 0.53 for holes (root mean square), with the largest misses on wide gaps. Their differences between two substrates under one metal beat predicting none, though for electrons only narrowly without the gaps of over 5 eV, but those between two metals on one substrate didn't: they were 0.44 eV off against 0.38, though 70% of those measured at 0.2 eV or more had the right sign. The works were compared with those of 62 pairs, mostly from liquid drops on ceramics or glass and then raised by 28% (the median by which the solid metals' calculated surface energies exceed their liquids' measured surface tensions), and were 0.76 J/m² too high on average, most of all on nitrides, SiC and diamond, and their differences were worse than predicting none (1.04 against 0.54 J/m²). The dipole is unchecked. Where two metals' barriers were calculated to differ by 0.65 eV or more, the measured difference was typically a third of that, so a ranking of metals is the calculation's, and may not hold in real contacts. The 25 electron barriers that were calculated at 0.6 eV or less, with 1.5 eV or more for holes, were 0.5 eV too low on average. About a fifth of the library was added after this comparison: most of its magnets, ordered alloys and semimetals, every crystal of over 24 atoms, and those with Pr, Nd or a noble gas. Eleven electron barriers with those metals, seven of them Cr's, were then 0.77 eV off, or 0.43 without Cr on BN, which was 2.2 eV too low. Three more were stopped unfinished.", "properties": {"electron barrier": {"bar": "missed, with an error in a change of substrate of 0.63 eV, against a bar of 0.40 and 1.31 for predicting no change", "least_change_taken_as_resolved": "0.65 eV"}, "hole barrier": {"bar": "missed, with an error in a change of substrate of 0.80 eV, against a bar of 0.40 and 1.71 for predicting no change", "least_change_taken_as_resolved": "0.8 eV"}}, "failed": {"a barrier's change between two metals on one substrate": "an error of 0.44 eV, against a bar of 0.40 and 0.38 for predicting no change", "work of separation": "an error in a change of 1.04 J/m², against a bar of 0.45 and 0.54 for predicting no change"}}, "warnings": ["Nothing tests whether the two crystals would react, or whether this interface could be grown. Other faces, endings or oxygen contents can give very different values."], "caution": "Some of these results are doubtful; see the notes after them.", "substrate": {"formula": "AgAlTe2", "space_group": "I-42d", "lattice_lengths_A": [6.338, 6.338, 12.03], "face": "(110)", "cells_in_the_ending": 1, "outer_planes_before_relaxing": "AgAlTe₂, AgAlTe₂ at 2.3 Å", "hse06_gap_eV": 1.96, "spin_orbit_coupling_included": true, "bare_ionisation_energy_eV": 5.51, "bare_electron_affinity_eV": 3.55}, "film": {"formula": "Ta2N", "space_group": "P-31m", "lattice_lengths_A": [5.279, 5.279, 4.923], "face": "(11-2-1)", "cells_in_the_ending": 1, "outer_planes_before_relaxing": "Ta₃N₂, Ta₃ at 0.4 Å, N at 1.3 Å, Ta₃N₂ at 2.4 Å", "bare_work_function_eV": 4.36}, "fit": "2 cells of Ta₂N(11-2-1) on 2 of AgAlTe₂(110), with [2-1-13] along [1-11], in 107.8 Å² and 162 atoms; the film is strained by +4.2% and +1.3% in the plane and −1.7% along its normal", "values": {"electron_barrier_eV": 0.68, "hole_barrier_eV": 1.28, "work_of_separation_J_per_m2": 1.91, "shortest_distance_across_A": 2.66, "interface_dipole_eV": 0.13}, "standard_errors": {}, "definitions": {"electron_barrier_eV": "The substrate's conduction edge less the Fermi level.", "hole_barrier_eV": "The Fermi level less the substrate's valence edge.", "work_of_separation_J_per_m2": "The energy to part the interface into two relaxed slabs, with the film still strained.", "shortest_distance_across_A": "The shortest distance between an atom of the substrate and one of the film.", "interface_dipole_eV": "How far joining raises the film's levels against the substrate's, from where a common vacuum level puts them."}, "search": ["the learned potential PET-MAD, with D3's dispersion, relaxed 32 placings of 2 pairs of endings, and has a work of separation of 2.22 J/m² for this one", "AgAlTe₂ ends, before relaxing and in one cell of its face, in AgAlTe₂, AgAlTe₂ at 2.3 Å", "Ta₂N ends, before relaxing and in one cell of its face, in Ta₃N₂, Ta₃ at 0.4 Å, N at 1.3 Å, Ta₃N₂ at 2.4 Å"], "other_endings": ["in the same DFT with Ta₂N ending in N, Ta₃N₂ at 1.1 Å, Ta₃ at 1.3 Å, N at 2.3 Å, which ranks 0.47 J/m² behind: electron barrier 1.01 eV, hole barrier 0.96 eV, dipole −0.31 eV and work of separation 1.44 J/m²"], "bonding": "shortest distance across 2.66 Å (Ta–Al, the film's atom first); contacts within 1.17 times their covalent radii and 0.7 Å of both atoms' shortest: Ta–Al 6.5 per nm² at 2.66–2.89 Å, Ta–Te 12.1 per nm² at 2.75–3.08 Å, Ta–Ag 5.6 per nm² at 2.81–2.96 Å", "structure": {"cell_A": [[7.501, 0.0, 0.0], [3.209, 14.375, 0.0], [0.0, 0.0, 44.8]], "symbols": "Te Ag Al Te Te Ag Al Te Te Ag Al Te Te Ag Al Te Te Ag Al Te Te Ag Al Te Te Ag Al Te Te Ag Al Te Te Ag Al Te Te Ag Al Te Te Ag Al Te Te Ag Al Te Te Ag Al Te Te Ag Al Te Te Ag Al Te Te Ag Al Te Te Ag Al Te Te Ag Al Te N Ta Ta Ta N N Ta Ta Ta N Ta Ta Ta N N Ta Ta Ta N Ta Ta Ta N N Ta Ta Ta N Ta Ta Ta N N Ta Ta Ta N Ta Ta Ta N N Ta Ta Ta N Ta Ta Ta N N Ta Ta Ta N Ta Ta Ta N N Ta Ta Ta N Ta Ta Ta N N Ta Ta Ta N Ta Ta Ta N N Ta Ta Ta N Ta Ta Ta N N Ta Ta Ta", "substrate_atoms": 72, "positions_from_the_learned_potential_A": [[7.7, 2.84, 7.04], [7.16, 0.5, 8.31], [2.14, 3.8, 8.3], [2.62, 6.29, 7.69], [3.98, 2.7, 9.78], [6.84, 3.46, 9.59], [3.73, 0.08, 9.87], [6.65, 6.29, 10.01], [2.86, 6.36, 12.0], [2.68, 3.59, 12.09], [0.0, 0.0, 12.09], [7.58, 2.62, 12.18], [6.51, 6.22, 14.24], [3.75, -0.0, 14.33], [6.43, 3.59, 14.33], [3.94, 2.77, 14.42], [7.69, 2.77, 16.48], [0.0, 0.0, 16.57], [2.68, 3.59, 16.57], [2.76, 6.22, 16.66], [3.83, 2.62, 18.72], [6.43, 3.59, 18.81], [3.75, -0.0, 18.81], [6.62, 6.36, 18.91], [2.81, 6.44, 21.0], [2.43, 3.76, 20.77], [3.22, 14.32, 21.08], [7.53, 2.58, 21.23], [6.25, 6.25, 23.27], [3.78, 0.04, 23.17], [6.24, 3.63, 23.23], [3.8, 2.82, 23.07], [6.91, 3.38, 25.92], [3.21, 12.39, 25.54], [3.78, 2.88, 25.69], [2.22, 5.41, 25.54], [5.56, 10.03, 7.04], [5.01, 7.69, 8.31], [7.5, 10.99, 8.3], [7.98, 13.48, 7.69], [9.33, 9.89, 9.78], [4.7, 10.65, 9.59], [9.09, 7.27, 9.87], [4.51, 13.48, 10.01], [8.22, 13.55, 12.0], [8.03, 10.78, 12.09], [5.36, 7.19, 12.09], [5.43, 9.81, 12.18], [4.36, 13.4, 14.24], [1.6, 7.19, 14.33], [4.28, 10.78, 14.33], [9.29, 9.96, 14.42], [5.54, 9.96, 16.48], [5.36, 7.19, 16.57], [8.03, 10.78, 16.57], [8.11, 13.4, 16.66], [9.18, 9.81, 18.72], [4.28, 10.78, 18.81], [9.11, 7.19, 18.81], [4.47, 13.55, 18.91], [8.26, 13.46, 20.92], [7.99, 10.7, 21.04], [5.32, 7.19, 21.01], [5.39, 9.79, 21.16], [4.44, 13.33, 23.24], [8.94, 7.2, 23.27], [4.11, 10.7, 23.24], [9.12, 9.96, 23.46], [5.42, 9.91, 25.46], [7.34, 7.67, 25.51], [8.68, 10.5, 26.14], [5.49, 0.21, 25.48], [4.88, 1.67, 37.76], [7.94, 10.0, 36.99], [0.79, 0.57, 36.81], [6.13, 12.36, 36.8], [2.7, 9.83, 37.02], [8.26, 12.2, 37.01], [2.88, 11.92, 36.55], [8.51, 14.37, 36.71], [4.92, 9.59, 36.72], [4.5, 13.21, 35.75], [2.9, 0.1, 34.82], [8.12, 12.09, 34.73], [2.57, 9.72, 34.73], [8.33, 14.26, 34.6], [4.78, 9.45, 34.6], [5.4, 2.06, 34.39], [4.97, 11.61, 34.41], [10.52, 13.98, 34.41], [8.52, 10.44, 33.43], [10.05, 11.66, 32.48], [4.53, 9.27, 32.47], [8.09, 14.06, 32.47], [4.76, 11.43, 32.28], [10.29, 13.83, 32.28], [5.01, 13.6, 32.12], [7.33, 1.61, 32.1], [6.97, 11.2, 32.12], [3.33, 0.45, 31.17], [4.86, 1.63, 30.16], [10.06, 13.64, 30.18], [4.51, 11.24, 30.17], [7.06, 1.43, 29.96], [6.73, 11.0, 29.99], [8.95, 10.8, 29.82], [6.92, 13.18, 29.89], [1.77, 1.21, 29.87], [2.99, 12.02, 28.83], [4.59, 13.3, 28.06], [6.56, 10.98, 27.89], [6.94, 1.27, 27.87], [6.7, 13.08, 27.69], [1.57, 1.03, 27.65], [3.68, 0.82, 27.6], [3.49, 10.35, 27.59], [8.86, 12.8, 27.63], [6.49, 8.85, 37.76], [6.33, 2.82, 36.99], [2.39, 7.76, 36.81], [4.52, 5.17, 36.8], [1.09, 2.64, 37.02], [6.65, 5.01, 37.01], [1.28, 4.74, 36.55], [6.91, 7.18, 36.71], [3.32, 2.41, 36.72], [2.9, 6.02, 35.75], [4.5, 7.28, 34.82], [6.51, 4.91, 34.73], [0.96, 2.53, 34.73], [6.73, 7.07, 34.6], [3.17, 2.26, 34.6], [7.0, 9.25, 34.39], [3.36, 4.42, 34.41], [8.92, 6.79, 34.41], [6.91, 3.25, 33.43], [8.44, 4.47, 32.48], [2.93, 2.08, 32.47], [6.49, 6.87, 32.47], [3.17, 4.23, 32.28], [8.69, 6.64, 32.28], [3.41, 6.4, 32.12], [8.94, 8.8, 32.12], [5.38, 4.01, 32.12], [4.96, 7.63, 31.19], [6.48, 8.83, 30.16], [8.5, 6.44, 30.17], [2.94, 4.05, 30.16], [8.7, 8.62, 30.0], [5.16, 3.81, 30.02], [7.39, 3.61, 29.79], [5.42, 5.98, 29.9], [3.43, 8.39, 29.91], [1.47, 4.85, 28.83], [3.11, 6.11, 28.05], [5.02, 3.8, 27.95], [8.69, 8.44, 27.93], [5.28, 5.9, 27.69], [3.31, 8.22, 27.71], [5.42, 7.98, 27.66], [1.8, 3.17, 27.53], [7.44, 5.66, 27.56]], "relaxed_positions_A": [[7.7, 2.84, 7.04], [7.16, 0.5, 8.31], [2.14, 3.8, 8.3], [2.62, 6.29, 7.69], [3.98, 2.7, 9.78], [6.84, 3.46, 9.59], [3.73, 0.08, 9.87], [6.65, 6.29, 10.01], [2.86, 6.36, 12.0], [2.68, 3.59, 12.09], [0.0, 0.0, 12.09], [7.58, 2.62, 12.18], [6.51, 6.22, 14.24], [3.75, 0.0, 14.33], [6.43, 3.59, 14.33], [3.94, 2.77, 14.42], [7.69, 2.77, 16.48], [0.0, 0.0, 16.57], [2.68, 3.59, 16.57], [2.76, 6.22, 16.66], [3.83, 2.62, 18.72], [6.43, 3.59, 18.81], [3.75, 0.0, 18.81], [6.62, 6.36, 18.91], [2.79, 6.43, 20.99], [2.5, 3.73, 20.85], [3.23, 14.33, 21.09], [7.55, 2.58, 21.19], [6.19, 6.23, 23.28], [3.8, -0.02, 23.13], [6.25, 3.59, 23.23], [3.82, 2.75, 23.1], [6.94, 3.41, 25.9], [3.3, 12.5, 25.63], [3.66, 2.99, 25.7], [2.28, 5.54, 25.59], [5.56, 10.03, 7.04], [5.01, 7.69, 8.31], [7.5, 10.99, 8.3], [7.98, 13.48, 7.69], [9.33, 9.89, 9.78], [4.7, 10.65, 9.59], [9.09, 7.27, 9.87], [4.51, 13.48, 10.01], [8.22, 13.55, 12.0], [8.03, 10.78, 12.09], [5.36, 7.19, 12.09], [5.43, 9.81, 12.18], [4.36, 13.4, 14.24], [1.6, 7.19, 14.33], [4.28, 10.78, 14.33], [9.29, 9.96, 14.42], [5.54, 9.96, 16.48], [5.36, 7.19, 16.57], [8.03, 10.78, 16.57], [8.11, 13.4, 16.66], [9.18, 9.81, 18.72], [4.28, 10.78, 18.81], [9.11, 7.19, 18.81], [4.47, 13.55, 18.91], [8.28, 13.42, 20.89], [7.97, 10.65, 21.07], [5.31, 7.18, 21.03], [5.35, 9.78, 21.15], [4.43, 13.31, 23.22], [8.86, 7.17, 23.24], [4.06, 10.67, 23.25], [9.06, 9.94, 23.51], [5.34, 9.9, 25.48], [7.35, 7.71, 25.56], [8.72, 10.56, 26.18], [5.44, 0.24, 25.55], [4.88, 1.64, 37.81], [7.94, 9.98, 37.04], [0.79, 0.55, 36.86], [6.13, 12.34, 36.85], [2.7, 9.81, 37.07], [8.26, 12.18, 37.06], [2.88, 11.9, 36.61], [8.51, 14.34, 36.76], [4.92, 9.57, 36.77], [4.51, 13.18, 35.8], [2.9, 0.07, 34.88], [8.12, 12.07, 34.78], [2.57, 9.7, 34.79], [8.33, 14.24, 34.65], [4.78, 9.43, 34.65], [5.4, 2.03, 34.45], [4.97, 11.58, 34.46], [10.52, 13.96, 34.46], [8.52, 10.41, 33.48], [10.05, 11.63, 32.53], [4.53, 9.24, 32.52], [8.09, 14.03, 32.52], [4.77, 11.41, 32.32], [10.29, 13.82, 32.32], [5.0, 13.58, 32.17], [7.32, 1.6, 32.16], [6.98, 11.19, 32.16], [3.34, 0.44, 31.22], [4.9, 1.65, 30.24], [10.05, 13.65, 30.22], [4.56, 11.22, 30.21], [7.08, 1.45, 30.0], [6.76, 11.01, 30.01], [8.97, 10.81, 29.85], [6.96, 13.2, 29.93], [1.78, 1.24, 29.93], [3.04, 12.06, 28.88], [4.64, 13.33, 28.14], [6.59, 10.98, 27.9], [6.97, 1.29, 27.91], [6.73, 13.12, 27.75], [1.58, 1.06, 27.73], [3.68, 0.9, 27.69], [3.53, 10.38, 27.65], [8.91, 12.84, 27.68], [6.49, 8.83, 37.81], [6.33, 2.79, 37.04], [2.4, 7.74, 36.86], [4.53, 5.15, 36.85], [1.09, 2.62, 37.07], [6.66, 4.99, 37.06], [1.28, 4.71, 36.61], [6.91, 7.16, 36.76], [3.32, 2.38, 36.77], [2.9, 6.0, 35.8], [4.51, 7.26, 34.88], [6.52, 4.88, 34.78], [0.96, 2.51, 34.79], [6.73, 7.05, 34.65], [3.17, 2.24, 34.65], [7.0, 9.22, 34.45], [3.36, 4.39, 34.46], [8.92, 6.77, 34.46], [6.91, 3.23, 33.48], [8.45, 4.45, 32.53], [2.93, 2.06, 32.52], [6.49, 6.85, 32.52], [3.17, 4.22, 32.31], [8.7, 6.63, 32.31], [3.41, 6.38, 32.17], [8.94, 8.79, 32.16], [5.38, 4.01, 32.17], [4.97, 7.62, 31.22], [6.52, 8.86, 30.24], [8.48, 6.46, 30.21], [2.98, 4.01, 30.21], [8.72, 8.64, 30.03], [5.19, 3.81, 30.05], [7.42, 3.62, 29.85], [5.44, 6.0, 29.94], [3.46, 8.4, 29.94], [1.51, 4.88, 28.86], [3.14, 6.15, 28.13], [5.04, 3.79, 27.97], [8.7, 8.46, 27.95], [5.28, 5.91, 27.72], [3.34, 8.26, 27.78], [5.46, 7.98, 27.75], [1.76, 3.22, 27.55], [7.46, 5.65, 27.58]], "largest_force_eV_per_A": 0.048}, "notes_on_the_results": {"known_limit": "The crystals have begun to react or mix, which the values include, where atoms have lost at least half of their shortest bonds to their own crystal and are bonded to the other: 1 Al of AgAlTe₂ (from Te to Ta). Against measurements of liquid metals on crystals with a gap, this method's works of separation did worse than predicting no change. They are those of ideal, clean faces, and can be many times the measured ones, above all on diamond, SiC and nitrides. Where a line on other endings gives only their values, their warnings weren't printed. Such an ending may have a field, charge in its bands, next to no gap or rearranged atoms, as about half of those in a test of junctions did. Our DFT code often warns that a k-mesh, which is shifted off Γ, lacks the crystal's symmetry. For 107 bulk crystals with that warning, the HSE06 gaps were within 0.1 eV of VASP's. Its effect on the slabs is untested.", "warnings": ["The interface has rearranged, moving an atom of Ag in AgAlTe₂ by 2.1 Å. The work includes that, and another search could end elsewhere."]}, "run_times": ["structure search with the learned potential PET-MAD and D3 (162 atoms): 517 s on 16 vCPUs (AMD EPYC).", "r²SCAN+rVV10 potentials and edges of a bulk crystal in our DFT code (8 atoms): 5 s on 16 vCPUs (AMD EPYC).", "HSE06 band edges of a bulk crystal in our DFT code (8 atoms): 17 s on 16 vCPUs (AMD EPYC).", "r²SCAN+rVV10 relaxation of a slab in our DFT code, 5 runs (72 to 162 atoms): 67 to 716 s each on 16 vCPUs (AMD EPYC).", "r²SCAN+rVV10 single point of a slab in our DFT code, 5 runs (72 to 162 atoms): 32 to 264 s each on 16 vCPUs (AMD EPYC)."]}